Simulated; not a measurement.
{"film": "amorphous In–Ga–Zn oxide (In:Ga:Zn = 3:1:1)", "defect": "an oxygen vacancy", "series": "Oxygen vacancies in amorphous In–Ga–Zn oxide (In:Ga:Zn = 3:1:1), from site to site", "method": "Plane-wave PAW DFT in our DFT code, at the one k-point (¼, ¼, ¼) and at the film's own fixed lattice. r²SCAN found the structures, with the middle of a smooth cutoff at 330 eV in the searches and then at 540 eV. HSE06, DD-PBE0 and HISS are single points at those structures, at 510 eV. DD-PBE0 has 1/ε∞ = 0.26 of exact exchange, by the film's calculated ε∞, and HISS is a double range-separated hybrid. An even number of electrons was relaxed without spin, and then tested for a lower magnetic state in r²SCAN, but in the hybrids only at saddles with a narrow gap. \"HSE06, relaxed\" is no single point, but has each structure converged again in HSE06. At each charge DFT relaxed starting structures about the site, and for a full shell that stayed there a learned potential proposed more. The lowest form at the site was taken, which needn't be the lowest in the cell. Where hops were searched, it then settled, step by step, into any lower minimum that it reaches with its electrons kept, either over less than 0.2 eV or, if that minimum is no hop away, by a way no higher than its lowest hop. Values are for the settled form unless they say otherwise. A vacancy lies at that O site of the perfect film which is left over when all O are matched to those by the least movement, so it can move while trapped electrons stay on some of the same metals. An ionised one often settles at another site, and its main level then includes that move. Annealing, which wasn't done, would let an ionised one find lower sites and the glass close up further about it, and so raise its levels. A hop moves an O or H by over 1.5 Å to another site, or changes what an H is bonded to. It keeps any trapped electrons at every minimum and saddle on its way, and in r²SCAN has a barrier back of at least 0.15 eV. Its barrier is r²SCAN's highest saddle over the start, with no zero-point energy or correction for images. Where it has several, those within 0.1 eV of that one were tested too, and some lower ones, as where its prefactor is large. Its rate adds the waiting time over any of them that lengthens the wait by a quarter or more in some method. An untested one may still be the slowest. A rate is along that one way, and counts no time in any minimum but the start. A hop's end may fall further. A single hop may be undone, so these aren't the activation energies of diffusion. Climbing-image nudged elastic bands (NEBs) ran towards the likeliest neighbouring minima. A saddle was sought at each hump, and any that converged was relaxed down both sides, until saddles, or NEBs with no hump, joined the two ends, or a few rounds had run. The lowest hops found are given, with each sort of end in turn. Rates are from harmonic transition-state theory with quantum modes and no thermal expansion, times Skodje and Truhlar's tunnelling factor for a parabolic barrier. A prefactor is one saddle's rate divided by exp(−barrier/kT), so it includes the zero-point energy, which the barrier leaves out. Every method's rate has r²SCAN's prefactor, in which any other mode within 15 cm⁻¹ of zero counts as 15. The modes are the whole cell's, at the lower cutoff. Structures and charges are r²SCAN's. In, Ga and Zn count as bonded to O within 2.65, 2.35 and 2.5 Å, and to H within 2.45, 2.2 and 2.25. A bond to O is broken or made if it passes that by 0.15 Å on both sides. Coordinates are in Å from the O, the vacant site, the H or the middle of two H.", "film's_making": "The film is modelled by 8 cubic, periodic and stoichiometric cells of 168 atoms, with no surface and no hydrogen of their own. A learned potential cooled each from a melt, at 10 K/ps from 1,900 to 700 K, at no pressure. r²SCAN relaxed the cells to zero pressure, though a cube keeps a shear stress of about 1 GPa, and aged them: it put a vacancy (neutral, and +2) or a proton at each O, or a hydride beside each metal atom, relaxed, undid that and relaxed again, and kept any form that was over 0.04 eV lower with no O–O or metal–metal bond. A wider search can still find lower ones. A sputtered or ALD film isn't made so, and its structure may differ.", "known_errors": "At 34 sites r²SCAN's search was repeated with twice the effort and another seed. Of their 50 lowest barriers, 37 stayed within 0.05 eV. The rest moved by a median of 24%, and three several-fold, mostly as the defect began in another form. At the full cutoff and with opposite finite differences, 12 hops' r²SCAN prefactors moved by 0.08 of a decade (root mean square; 20%), but the harmonic approximation itself wasn't tested. Converged again in cells eight times as large, in r²SCAN at the lower cutoff, 61 barriers moved by 0.10 eV (root mean square; 12% of their mean), and most where the defect rearranges the film widely. Nine more had saddles whose filled level lay over r²SCAN's conduction edge or within 0.3 eV of it, and at least four of those ionised. Even with their electrons kept at the defect, the nine fell by 25% on average (17% in HSE06 at those structures), and two by over 75%. At the same structures, 31 r²SCAN barriers differed in VASP by 0.05 eV (root mean square; 6%). Against the RPA at the same structures, 36 barriers of defects with H were on average 12% lower in r²SCAN, and 7 to 8% in HSE06 and DD-PBE0, while HISS's scattered by 12%. For 24 of bare vacancies, the root mean square difference was 5% in HSE06 and DD-PBE0, 10% in r²SCAN and 14% in HISS. ", "lab_check": "We found no measured barrier or rate that is known to be this defect's, so these values are unchecked. Models of films' anneals and transistors' drift that were built on like calculations have missed their tests against measurements.", "cell": {"atoms": "In42 Ga14 Zn14 O98", "side_Å": 13.04, "film's_density_g/cm³": 6.27}, "site": "cell 6, site 71 (In2GaZn), an O that was chosen at random, apart from its cell's others", "charges": [{"charge": "+2", "start": {"vacant_O_site_in_the_perfect_film": {"its_metals_(and_how_many_O_each_has)": "Ga at 1.86 Å (4 O), Zn at 2.06 Å (5 O), In at 2.34 Å (6 O), In at 2.48 Å (5 O)", "Bader_charge_e": -1.3, "electron's_potential_energy_over_the_mean_at_O_eV": 0.23}}, "search": "13 relaxations at neighbouring places, 30 NEBs and 17 saddles, after pooling with another search in this cell", "hops": [{"hop": "the vacancy moves", "saddles_on_the_way": 2, "film's_change": {"furthest_move": "O by 2.19 Å", "move_over_0.5_Å": "4 O, 2 Ga and 1 In", "bonds_broken": "2 In–O, 3 Ga–O and 1 Zn–O", "bonds_made": "2 In–O, 2 Ga–O and 2 Zn–O"}, "saddle": {"its_unstable_mode_moves_most": "O", "moving_O's_metals": "Ga at 1.89 Å (4 O), In at 2.16 Å (5 O), In at 2.30 Å (6 O), Zn at 2.49 Å (5 O)", "atoms_within_3.5_Å_of_the_moving_O_xyz": "O 0.00 0.00 0.00; Ga -1.49 0.16 -1.14; In 1.91 0.95 -0.32; In -1.31 -1.43 1.24; Zn -0.36 1.54 1.92; Zn 0.62 -2.08 -1.55; O -0.85 -0.63 -2.65; O -0.88 -2.77 -0.35; O -2.89 -0.45 -0.13; O 1.46 2.24 1.22; O -1.29 0.09 2.64; O 1.00 2.19 -1.82; O 0.58 -2.29 1.96; O -2.02 1.80 -1.77; O 1.84 -0.84 -2.65; O -1.43 2.88 1.01; O 3.28 -0.71 0.59; In 2.27 -1.11 2.29", "imaginary_wavenumber_cm⁻¹": 32}, "end": {"metals_about_the_emptied_site": "In3Ga"}, "end_over_the_start_eV": {"r²SCAN": 0.73, "HSE06": 0.91, "DD-PBE0": 0.92, "HISS": 1.09}, "barrier_eV": {"r²SCAN": 1.1, "HSE06": 1.18, "DD-PBE0": 1.19, "HISS": 1.34, "HSE06, relaxed": 1.19}, "barrier's_range_across_methods": {"eV": 0.24, "percent_of_their_mean": 20}, "zero-point_change_eV": -0.06, "rates": {"100 °C": {"prefactor_THz": 220.0, "log10_of_the_rate_per_second": {"r²SCAN": -0.5, "HSE06": -1.7, "DD-PBE0": -1.8, "HISS": -3.7, "HSE06, relaxed": -1.8}, "range_in_decades": 3.2}, "250 °C": {"prefactor_THz": 180.0, "log10_of_the_rate_per_second": {"r²SCAN": 3.7, "HSE06": 2.8, "DD-PBE0": 2.8, "HISS": 1.4, "HSE06, relaxed": 2.8}, "range_in_decades": 2.3}, "400 °C": {"prefactor_THz": 170.0, "log10_of_the_rate_per_second": {"r²SCAN": 6.0, "HSE06": 5.4, "DD-PBE0": 5.3, "HISS": 4.2, "HSE06, relaxed": 5.3}, "range_in_decades": 1.8}}, "notes": ["At the end, relaxing in HSE06 led to another structure, with a move of 0.6 Å, so that has no value."]}, {"hop": "the vacancy moves", "saddles_on_the_way": 1, "film's_change": {"furthest_move": "O by 3.29 Å", "move_over_0.5_Å": "6 O and 2 Ga", "bonds_broken": "2 In–O and 2 Ga–O", "bonds_made": "3 In–O, 2 Ga–O and 1 Zn–O"}, "saddle": {"its_unstable_mode_moves_most": "O", "moving_O's_metals": "Ga at 1.88 Å (4 O), Zn at 1.95 Å (4 O), In at 2.10 Å (6 O), In at 2.58 Å (6 O)", "atoms_within_3.5_Å_of_the_moving_O_xyz": "O 0.00 0.00 0.00; Ga -1.76 -0.62 -0.16; Zn -0.28 1.81 -0.68; In 1.60 -1.30 0.39; O -2.16 1.22 -0.56; O -0.36 -2.51 0.26; In 0.45 0.92 2.36; O 0.81 2.42 0.84; O 0.65 -1.26 2.44; O 2.45 0.40 1.71; Ga -0.62 -2.54 2.04; O -2.62 -1.59 -1.53; O -3.08 -1.18 1.10", "imaginary_wavenumber_cm⁻¹": 69}, "end": {"metals_about_the_emptied_site": "In2GaZn"}, "end_over_the_start_eV": {"r²SCAN": 1.14, "HSE06": 1.25, "DD-PBE0": 1.26, "HISS": 1.46, "HSE06, relaxed": 1.26}, "barrier_eV": {"r²SCAN": 1.47, "HSE06": 1.53, "DD-PBE0": 1.54, "HISS": 1.66, "HSE06, relaxed": 1.52}, "barrier's_range_across_methods": {"eV": 0.2, "percent_of_their_mean": 13}, "zero-point_change_eV": -0.01, "rates": {"100 °C": {"prefactor_THz": 2.4, "log10_of_the_rate_per_second": {"r²SCAN": -7.4, "HSE06": -8.3, "DD-PBE0": -8.4, "HISS": -10.1, "HSE06, relaxed": -8.1}, "range_in_decades": 2.7}, "250 °C": {"prefactor_THz": 2.3, "log10_of_the_rate_per_second": {"r²SCAN": -1.8, "HSE06": -2.4, "DD-PBE0": -2.5, "HISS": -3.7, "HSE06, relaxed": -2.3}, "range_in_decades": 1.9}, "400 °C": {"prefactor_THz": 2.3, "log10_of_the_rate_per_second": {"r²SCAN": 1.4, "HSE06": 0.9, "DD-PBE0": 0.8, "HISS": -0.1, "HSE06, relaxed": 1.0}, "range_in_decades": 1.5}}}, {"hop": "the vacancy moves", "saddles_on_the_way": 2, "at_the_highest": "a rearrangement on the way", "film's_change": {"furthest_move": "O by 1.99 Å", "move_over_0.5_Å": "10 O, 3 Ga, 1 In and 1 Zn", "bonds_broken": "4 In–O, 3 Ga–O and 1 Zn–O", "bonds_made": "4 In–O and 5 Ga–O"}, "saddle": {"its_unstable_mode_moves_most": "Ga", "moving_O's_metals": "Zn at 1.95 Å (4 O), Zn at 2.00 Å (4 O), In at 2.04 Å (5 O)", "atoms_within_3.5_Å_of_the_moving_O_xyz": "O 0.00 0.00 0.00; Zn 0.38 0.60 1.82; Zn -1.82 0.59 -0.59; In 1.78 -0.10 -1.00; O -1.51 0.50 2.59; Ga 0.06 -2.88 -0.98; O -1.87 2.41 0.08; O 1.01 0.23 -2.92; O 1.55 -0.71 2.67; O 0.22 2.60 1.88; O 1.57 -2.26 -1.85; O -1.43 -2.36 -1.84; O -2.07 1.06 -2.47; O 3.10 -1.44 0.19; O -3.46 -0.10 0.34; O 0.62 -3.36 0.69; O -2.17 -2.64 0.76", "imaginary_wavenumber_cm⁻¹": 95}, "end": {"metals_about_the_emptied_site": "In3Zn"}, "end_over_the_start_eV": {"r²SCAN": 1.81, "HSE06": 1.9, "DD-PBE0": 1.92, "HISS": 2.14, "HSE06, relaxed": 1.9}, "barrier_eV": {"r²SCAN": 2.05, "HSE06": 2.18, "DD-PBE0": 2.21, "HISS": 2.5, "HSE06, relaxed": 2.19}, "barrier's_range_across_methods": {"eV": 0.45, "percent_of_their_mean": 20}, "zero-point_change_eV": -0.08, "rates": {"100 °C": {"prefactor_THz": 110.0, "log10_of_the_rate_per_second": {"r²SCAN": -13.6, "HSE06": -15.4, "DD-PBE0": -15.8, "HISS": -19.7, "HSE06, relaxed": -15.5}, "range_in_decades": 6.1}, "250 °C": {"prefactor_THz": 78.0, "log10_of_the_rate_per_second": {"r²SCAN": -5.8, "HSE06": -7.1, "DD-PBE0": -7.4, "HISS": -10.2, "HSE06, relaxed": -7.2}, "range_in_decades": 4.4}, "400 °C": {"prefactor_THz": 68.0, "log10_of_the_rate_per_second": {"r²SCAN": -1.5, "HSE06": -2.5, "DD-PBE0": -2.7, "HISS": -4.9, "HSE06, relaxed": -2.5}, "range_in_decades": 3.4}}}, {"hop": "the vacancy moves", "saddles_on_the_way": 2, "film's_change": {"furthest_move": "O by 3.39 Å", "move_over_0.5_Å": "6 O, 2 In, 2 Ga and 2 Zn", "bonds_broken": "4 In–O, 1 Ga–O and 1 Zn–O", "bonds_made": "5 In–O, 2 Ga–O and 3 Zn–O"}, "saddle": {"its_unstable_mode_moves_most": "Zn", "moving_O's_metals": "In at 2.02 Å (5 O), In at 2.07 Å (7 O), Zn at 2.31 Å (5 O), In at 2.48 Å (6 O)", "atoms_within_3.5_Å_of_the_moving_O_xyz": "O 0.00 0.00 0.00; In -0.42 0.78 -1.81; In -1.29 -0.84 1.38; Zn 1.93 0.06 1.27; In -0.24 2.12 1.25; O 0.45 0.37 2.47; O 0.44 2.57 -0.84; O -2.47 -0.15 -1.52; O -2.12 1.45 1.61; O 2.94 1.07 -0.31; O 1.30 0.49 -2.89; Zn -3.21 0.93 0.03; O -1.94 -2.75 0.27; O -0.10 -2.40 2.38; O 2.87 -1.62 0.89", "imaginary_wavenumber_cm⁻¹": 66}, "end": {"metals_about_the_emptied_site": "In3"}, "end_over_the_start_eV": {"r²SCAN": 1.39, "HSE06": 1.61, "DD-PBE0": 1.63, "HISS": 1.9, "HSE06, relaxed": 1.59}, "barrier_eV": {"r²SCAN": 2.15, "HSE06": 2.36, "DD-PBE0": 2.38, "HISS": 2.69, "HSE06, relaxed": 2.38}, "barrier's_range_across_methods": {"eV": 0.54, "percent_of_their_mean": 23}, "zero-point_change_eV": -0.07, "rates": {"100 °C": {"prefactor_THz": 23.0, "log10_of_the_rate_per_second": {"r²SCAN": -15.7, "HSE06": -18.5, "DD-PBE0": -18.8, "HISS": -23.0, "HSE06, relaxed": -18.8}, "range_in_decades": 7.3}, "250 °C": {"prefactor_THz": 18.0, "log10_of_the_rate_per_second": {"r²SCAN": -7.5, "HSE06": -9.5, "DD-PBE0": -9.7, "HISS": -12.7, "HSE06, relaxed": -9.7}, "range_in_decades": 5.2}, "400 °C": {"prefactor_THz": 16.0, "log10_of_the_rate_per_second": {"r²SCAN": -2.9, "HSE06": -4.5, "DD-PBE0": -4.6, "HISS": -6.9, "HSE06, relaxed": -4.6}, "range_in_decades": 4.0}}}]}], "note_on_the_runs": "A run of rough relaxations has up to four, with the time of all and the steps of the longest.", "run_times": ["rough r²SCAN relaxations of a search, in our DFT code, 4 runs (167 atoms): 110 to 557 s each on 8 vCPUs (AMD EPYC).", "rough r²SCAN bands, with their saddles and descents, in our DFT code, 30 runs (167 atoms): 138 to 1,206 s each on 8 vCPUs (AMD EPYC).", "a rough r²SCAN saddle and its descents, in our DFT code (167 atoms): 637 s on 4 vCPUs (AMD EPYC 9755).", "r²SCAN saddle search and single point, in our DFT code, 4 runs (167 atoms): 250 to 706 s each on 8 vCPUs (AMD EPYC, Intel Xeon).", "single points in HSE06, DD-PBE0, HISS, with the search for lower states, in our DFT code, 2 runs (167 atoms): 39 to 40 s each on one H100.", "HSE06 saddle search and single point, in our DFT code (167 atoms): 70 s on one H100.", "r²SCAN relaxation and single point, in our DFT code, 5 runs (167 atoms): 248 to 705 s each on 8 vCPUs (AMD EPYC, Intel Xeon).", "HSE06 relaxation and single point, in our DFT code (167 atoms): 25 s on one H100.", "the whole cell's rough r²SCAN force constants, by finite differences, in our DFT code, 4 runs (167 atoms): 175 to 203 s each on one H200.", "the whole cell's rough r²SCAN force constants, by finite differences, in our DFT code (167 atoms): 180 s on one H100.", "single points in HSE06, DD-PBE0, HISS, with the search for lower states, in our DFT code, 6 runs (167 atoms): 39 to 53 s each on one H200.", "HSE06 saddle search and single point, in our DFT code, 3 runs (167 atoms): 28 to 41 s each on one H200.", "HSE06 relaxation and single point, in our DFT code, 3 runs (167 atoms): 21 to 28 s each on one H200.", "rough r²SCAN relaxations of a search, in our DFT code, 4 runs (167 atoms): 246 to 488 s each on 4 vCPUs (AMD EPYC).", "rough r²SCAN bands, with their saddles and descents, in our DFT code, 12 runs (167 atoms): 21 to 76 s each on one H100."]}